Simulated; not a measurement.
{"material": "Cmcm CaAg(001) on Pm-3m KZnF₃(110)", "family": "metals on semiconductors and insulators", "design": {"substrate": "KZnF3", "film": "CaAg", "fit": 1}, "method": "One abrupt interface between two stoichiometric slabs in vacuum, at 0 K, with the film strained to the substrate. Indices are on the axes of each space group's standard setting. Each crystal was relaxed beforehand in r²SCAN+rVV10 in VASP. The learned potential PET-MAD ranked its faces and endings, and with D3 chose the arrangement, and but for magnetic metals and some other magnets set the film's thinning and inner displacements and each slab's far face, which DFT holds as they are. r²SCAN+rVV10 in our DFT code (PAW, 480 eV, dipole correction) relaxed up to 6 Å on each side of the interface, and the same atoms of each slab alone, for up to three pairs of endings. The values are those of the pair with the highest work of separation less the cost of its two cuts, which is the potential's less what the bare slabs gain in DFT. Band edges are those of the unstrained bulk crystals in HSE06, plus any spin–orbit shift from r²SCAN in VASP, lined up by the atoms' potentials in each slab's middle, and followed to the interface along any field there.", "check_against_measurements": {"summary": "The barriers were compared with published measurements on 249 pairs, whatever face was measured and with a pair's two barriers related by its measured gap, and were 0.45 eV off for electrons and 0.53 for holes (root mean square), with the largest misses on wide gaps. Their differences between two substrates under one metal beat predicting none, though for electrons only narrowly without the gaps of over 5 eV, but those between two metals on one substrate didn't: they were 0.44 eV off against 0.38, though 70% of those measured at 0.2 eV or more had the right sign. The works were compared with those of 62 pairs, mostly from liquid drops on ceramics or glass and then raised by 28% (the median by which the solid metals' calculated surface energies exceed their liquids' measured surface tensions), and were 0.76 J/m² too high on average, most of all on nitrides, SiC and diamond, and their differences were worse than predicting none (1.04 against 0.54 J/m²). The dipole is unchecked. Where two metals' barriers were calculated to differ by 0.65 eV or more, the measured difference was typically a third of that, so a ranking of metals is the calculation's, and may not hold in real contacts. The 25 electron barriers that were calculated at 0.6 eV or less, with 1.5 eV or more for holes, were 0.5 eV too low on average. About a fifth of the library was added after this comparison: most of its magnets, ordered alloys and semimetals, every crystal of over 24 atoms, and those with Pr, Nd or a noble gas. Eleven electron barriers with those metals, seven of them Cr's, were then 0.77 eV off, or 0.43 without Cr on BN, which was 2.2 eV too low. Three more were stopped unfinished.", "properties": {"electron barrier": {"bar": "missed, with an error in a change of substrate of 0.63 eV, against a bar of 0.40 and 1.31 for predicting no change", "least_change_taken_as_resolved": "0.65 eV"}, "hole barrier": {"bar": "missed, with an error in a change of substrate of 0.80 eV, against a bar of 0.40 and 1.71 for predicting no change", "least_change_taken_as_resolved": "0.8 eV"}}, "failed": {"a barrier's change between two metals on one substrate": "an error of 0.44 eV, against a bar of 0.40 and 0.38 for predicting no change", "work of separation": "an error in a change of 1.04 J/m², against a bar of 0.45 and 0.54 for predicting no change"}}, "known_limit": "Against measurements of liquid metals on crystals with a gap, this method's works of separation did worse than predicting no change. They are those of ideal, clean faces, and can be many times the measured ones, above all on diamond, SiC and nitrides.", "warnings": ["Nothing tests how far the two crystals would react in time, or whether this interface could be grown. Other faces, endings or oxygen contents can give very different values."], "caution": "Some of these results are doubtful; see the notes after them.", "substrate": {"formula": "KZnF3", "space_group": "Pm-3m", "lattice_lengths_A": [4.034, 4.034, 4.034], "face": "(110)", "cells_in_the_ending": 1, "outer_planes_before_relaxing": "F, KZnF at 1.4 Å, F₂ at 2.9 Å (the cut goes through a plane of F₂, and leaves it partly filled, with F)", "on_the_relaxed_bare_face": "each element's outermost atom lies at a depth of 0.0 Å for F, 1.0 Å for K and 1.2 Å for Zn", "hse06_gap_eV": 6.38, "r2scan_rvv10_gap_without_spin_orbit_coupling_eV": 4.61, "spin_orbit_coupling_included": true, "bare_ionisation_energy_eV": 9.13, "bare_electron_affinity_eV": 2.76}, "film": {"formula": "CaAg", "space_group": "Cmcm", "lattice_lengths_A": [3.979, 11.276, 4.695], "face": "(001)", "cells_in_the_ending": 1, "outer_planes_before_relaxing": "CaAg, CaAg at 2.3 Å", "on_the_relaxed_bare_face": "each element's outermost atom lies at a depth of 0.0 Å for Ca and 0.0 Å for Ag", "note": "The lattice lengths are the unstrained crystal's, and the bare levels the strained film's.", "bare_work_function_eV": 3.16}, "fit": "2 cells of CaAg(001) on 2 of KZnF₃(110), with [100] along [001], in 46.0 Å² and 90 atoms; the film is strained by +1.4% and +1.2% in the plane and −1.6% along its normal", "values": {"electron_barrier_eV": 1.4, "hole_barrier_eV": 4.98, "work_of_separation_J_per_m2": 1.23, "shortest_distance_across_A": 2.14, "interface_dipole_eV": -1.0}, "standard_errors": {}, "definitions": {"electron_barrier_eV": "The substrate's conduction edge less the Fermi level.", "hole_barrier_eV": "The Fermi level less the substrate's valence edge.", "work_of_separation_J_per_m2": "The energy to part the interface into two relaxed slabs, with the film still strained.", "shortest_distance_across_A": "The shortest distance between an atom of the substrate and one of the film.", "interface_dipole_eV": "How far joining raises the film's levels against the substrate's, from where a common vacuum level puts them."}, "search": ["the learned potential PET-MAD, with D3's dispersion, relaxed 32 placings, and has a work of separation of 1.32 J/m² for this one", "KZnF₃ ends, before relaxing and in one cell of its face, in F, KZnF at 1.4 Å, F₂ at 2.9 Å (the cut goes through a plane of F₂, and leaves it partly filled, with F)", "CaAg ends, before relaxing and in one cell of its face, in CaAg, CaAg at 2.3 Å"], "other_endings": [], "bonding": "shortest distance across 2.14 Å (Ca–F, the film's atom first); contacts within 1.17 times their covalent radii and 0.7 Å of both atoms' shortest: Ca–F 8.7 per nm² at 2.14–2.33 Å, Ag–Zn 2.2 per nm² at 2.58 Å, Ag–K 2.2 per nm² at 3.62 Å", "structure": {"cell_A": [[4.034, 0.0, 0.0], [0.0, 11.411, 0.0], [0.0, 0.0, 44.8]], "symbols": "F K Zn F F F K Zn F F F K Zn F F F K Zn F F F K Zn F F F K Zn F F F K Zn F F F K Zn F F F K Zn F F F K Zn F F F K Zn F F F K Zn F F F K Zn F F F K Zn F F Ca Ag Ca Ag Ca Ag Ca Ag Ca Ag Ca Ag Ca Ag Ca Ag Ca Ag Ca Ag", "substrate_atoms": 70, "positions_from_the_learned_potential_A": [[2.02, 4.29, 7.17], [4.03, 11.22, 8.25], [2.01, 2.87, 8.39], [4.03, 2.56, 8.33], [2.02, 1.28, 9.58], [2.01, 4.13, 9.93], [4.03, 2.81, 11.2], [2.02, 11.41, 11.17], [0.0, 0.02, 11.17], [2.02, 4.28, 12.61], [2.02, 1.43, 12.61], [0.0, 0.0, 14.03], [2.02, 2.85, 14.03], [0.0, 2.85, 14.03], [2.02, 1.43, 15.46], [2.02, 4.28, 15.46], [0.0, 2.85, 16.89], [2.02, 0.0, 16.89], [0.0, 0.0, 16.89], [2.02, 4.28, 18.31], [2.02, 1.43, 18.31], [0.0, 0.0, 19.74], [2.02, 2.85, 19.74], [0.0, 2.85, 19.74], [2.02, 1.43, 21.16], [2.02, 4.28, 21.16], [0.0, 2.91, 22.69], [2.02, 0.04, 22.55], [0.0, 0.05, 22.67], [2.02, 4.32, 23.99], [2.02, 1.33, 24.26], [0.0, 11.22, 25.33], [2.02, 2.23, 26.07], [4.02, 3.15, 25.86], [2.01, 4.81, 27.38], [2.02, 10.0, 7.17], [4.03, 5.52, 8.25], [2.01, 8.58, 8.39], [4.03, 8.27, 8.33], [2.02, 6.98, 9.58], [2.01, 9.84, 9.93], [4.03, 8.52, 11.2], [2.02, 5.7, 11.17], [0.0, 5.73, 11.17], [2.02, 9.98, 12.61], [2.02, 7.13, 12.61], [0.0, 5.71, 14.03], [2.02, 8.56, 14.03], [0.0, 8.56, 14.03], [2.02, 7.13, 15.46], [2.02, 9.98, 15.46], [0.0, 8.56, 16.89], [2.02, 5.71, 16.89], [0.0, 5.71, 16.89], [2.02, 9.98, 18.31], [2.02, 7.13, 18.31], [0.0, 5.71, 19.74], [2.02, 8.56, 19.74], [0.0, 8.56, 19.74], [2.02, 7.13, 21.16], [2.02, 9.98, 21.16], [0.0, 8.54, 22.44], [2.02, 5.67, 22.55], [0.0, 5.8, 22.56], [2.02, 9.94, 23.92], [2.02, 7.08, 24.12], [0.0, 5.63, 25.15], [2.03, 8.55, 25.31], [0.01, 8.39, 25.49], [2.02, 9.96, 26.65], [2.0, 9.66, 37.63], [2.01, 1.46, 37.63], [4.02, 0.76, 35.43], [4.02, 8.96, 35.43], [2.01, 9.73, 33.15], [2.0, 1.54, 33.15], [4.02, 0.83, 30.9], [4.02, 8.96, 30.93], [2.0, 9.78, 28.79], [2.01, 1.5, 28.54], [4.02, 3.95, 37.63], [4.02, 7.16, 37.63], [2.01, 6.46, 35.43], [2.01, 3.26, 35.43], [4.02, 4.03, 33.15], [4.02, 7.24, 33.15], [2.0, 6.42, 30.86], [2.01, 3.24, 30.77], [4.03, 3.94, 28.0], [4.02, 7.27, 28.68]], "relaxed_positions_A": [[2.02, 4.29, 7.17], [4.03, 11.22, 8.25], [2.01, 2.87, 8.39], [4.03, 2.56, 8.33], [2.02, 1.28, 9.58], [2.01, 4.13, 9.93], [4.03, 2.81, 11.2], [2.02, 11.41, 11.17], [0.0, 0.02, 11.17], [2.02, 4.28, 12.61], [2.02, 1.43, 12.61], [0.0, 0.0, 14.03], [2.02, 2.85, 14.03], [0.0, 2.85, 14.03], [2.02, 1.43, 15.46], [2.02, 4.28, 15.46], [0.0, 2.85, 16.89], [2.02, 0.0, 16.89], [0.0, 0.0, 16.89], [2.02, 4.28, 18.31], [2.02, 1.43, 18.31], [0.0, 0.0, 19.74], [2.02, 2.85, 19.74], [0.0, 2.85, 19.74], [2.02, 1.43, 21.16], [2.02, 4.28, 21.16], [-0.0, 2.9, 22.77], [2.02, 0.04, 22.58], [-0.0, 0.04, 22.62], [2.02, 4.32, 23.99], [2.02, 1.36, 24.18], [-0.0, 11.27, 25.33], [2.01, 2.33, 26.02], [4.03, 3.12, 25.73], [2.01, 4.65, 27.25], [2.02, 10.0, 7.17], [4.03, 5.52, 8.25], [2.01, 8.58, 8.39], [4.03, 8.27, 8.33], [2.02, 6.98, 9.58], [2.01, 9.84, 9.93], [4.03, 8.52, 11.2], [2.02, 5.7, 11.17], [0.0, 5.73, 11.17], [2.02, 9.98, 12.61], [2.02, 7.13, 12.61], [0.0, 5.71, 14.03], [2.02, 8.56, 14.03], [0.0, 8.56, 14.03], [2.02, 7.13, 15.46], [2.02, 9.98, 15.46], [0.0, 8.56, 16.89], [2.02, 5.71, 16.89], [0.0, 5.71, 16.89], [2.02, 9.98, 18.31], [2.02, 7.13, 18.31], [0.0, 5.71, 19.74], [2.02, 8.56, 19.74], [0.0, 8.56, 19.74], [2.02, 7.13, 21.16], [2.02, 9.98, 21.16], [0.0, 8.55, 22.5], [2.02, 5.67, 22.57], [0.0, 5.78, 22.54], [2.02, 9.93, 23.9], [2.02, 7.09, 24.09], [0.0, 5.65, 25.18], [2.02, 8.55, 25.36], [0.0, 8.45, 25.36], [2.02, 10.05, 26.6], [2.01, 9.55, 37.49], [2.01, 1.35, 37.48], [4.03, 0.65, 35.28], [4.03, 8.85, 35.29], [2.01, 9.62, 33.01], [2.01, 1.43, 33.01], [4.03, 0.71, 30.79], [4.03, 8.78, 30.78], [2.01, 9.67, 28.71], [2.01, 1.4, 28.43], [4.02, 3.84, 37.49], [4.03, 7.05, 37.48], [2.01, 6.36, 35.28], [2.01, 3.15, 35.29], [4.03, 3.92, 33.01], [4.02, 7.13, 33.01], [2.01, 6.31, 30.64], [2.01, 3.1, 30.66], [4.03, 3.83, 27.95], [4.02, 7.27, 28.42]], "largest_force_eV_per_A": 0.053}, "notes_on_the_results": {"warnings": ["KZnF₃'s bare levels, and so the dipole, are those of its partly filled plane, and may be far from a real surface's. So may the line-up, where the crystals hardly bond."]}, "run_times": ["structure search with the learned potential PET-MAD and D3 (90 atoms): 190 s on 16 vCPUs (Intel Xeon).", "r²SCAN+rVV10 potentials and edges of a bulk crystal in our DFT code (5 atoms): 6 s on 16 vCPUs (AMD EPYC).", "HSE06 band edges of a bulk crystal in our DFT code (5 atoms): 7 s on 16 vCPUs (AMD EPYC).", "r²SCAN+rVV10 relaxation of a slab in our DFT code, 2 runs (70 to 90 atoms): 45 to 369 s each on 16 vCPUs (AMD EPYC).", "r²SCAN+rVV10 single point of a slab in our DFT code, 2 runs (70 to 90 atoms): 67 to 173 s each on 16 vCPUs (AMD EPYC).", "r²SCAN+rVV10 relaxation of a slab in our DFT code (20 atoms): 52 s on 16 vCPUs (AMD EPYC).", "r²SCAN+rVV10 single point of a slab in our DFT code (20 atoms): 48 s on 16 vCPUs (AMD EPYC)."]}